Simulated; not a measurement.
{"formula": "SrCuGe", "space_group": "P-6m2", "property": "plasma frequency and Fermi velocity", "method": {"name": "r²SCAN", "program": "The DFT code and BoltzTraP2 26.3.1", "known_error": "In our tests on 28 metals, its plasma frequencies missed the measured ones by 13% in the median and were mostly too high, most of all in the magnets Fe and FeSn, at 1.7 and 2.6 times the measured."}, "notes": ["BoltzTraP2 interpolated the bands from 572 irreducible k-points. The sums over the Fermi surface are at 300 K, without spin–orbit coupling. The plasma frequency is Drude's, unscreened. All electrons are taken to have one mean free path λ, which isn't calculated. Correlations that make electrons heavier are left out."], "caution": "The crystal's structure or ground state is in some doubt; see the notes after the results.", "structure": {"cell": {"a": 4.173, "c": 4.64}, "sites": [["Sr", "1a", 0, 0, 0], ["Cu", "1d", "1/3", "2/3", 0.5], ["Ge", "1f", "2/3", "1/3", 0.5]], "relaxed_in": "r²SCAN", "starting_structure": "a guess, made by putting other elements into a known structure and scaling its cell"}, "values": {"plasma_frequency_eV": 4.78, "rms_fermi_velocity_1e5_m_per_s": 5.91, "resistivity_times_mean_free_path_1e-16_ohm_m2": 14.7, "lowest_plasma_frequency_eV": 2.17, "highest_plasma_frequency_eV": 5.65, "resistivity_times_mean_free_path_along_best_axis_1e-16_ohm_m2": 11.3, "resistivity_times_mean_free_path_along_worst_axis_1e-16_ohm_m2": 37.9}, "ground_state": {"method": "r²SCAN", "program": "dft", "energy_above_hull_meV_per_atom": 21, "magnetic_order": "none"}, "notes_on_the_results": {"notes": ["The plasma frequency is 5.65 eV in the ab plane and 2.17 along c, with a root mean square of 4.78. On their own k-mesh, these sums have 0.58 states per eV and atom at the Fermi level.", "The resistivity times λ is 11.3 × 10⁻¹⁶ Ω m² in the ab plane and 37.9 along c, with a harmonic mean of 14.7.", "The remaining notes are on the crystal's structure and ground state.", "The crystal's relaxation moved far from the starting structure."]}, "run_times": {"this_property": ["r²SCAN single point with band energies, 5 runs (3 atoms, 900 k-points): from 12 s (bands at 96 k-points) to 25 s (bands at 320 k-points) on 4 vCPUs (AMD EPYC), summing to 85 s.", "BoltzTraP2, band interpolation and Boltzmann transport, 3 runs (3 atoms): from 10 s (4 bands, 240 irreducible k-points) to 11 s (4 bands, 572 irreducible k-points) on 4 vCPUs (AMD EPYC), summing to 32 s.", "Together these used 7.8 vCPU-minutes."]}}